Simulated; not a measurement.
{"formula": "Ac(HF)(BF4)2F", "space_group": "P2_1/m", "property": "elastic stiffness", "method": {"name": "r²SCAN, from the stresses under strains of about 1% with the atoms relaxed, at 0 K", "program": "dft", "known_error": "In our tests of r²SCAN on semiconductors and insulators without moments, the bulk modulus was typically 6% from the measured one (167 crystals), and the shear modulus 4%, mostly too high (57)."}, "notes": ["The constants are the independent ones, in Voigt's notation, with x along a and y in the plane of a and b.", "The first three moduli are a polycrystal's, as Hill's means of Reuss's and Voigt's bounds, and they give the sound speeds and the Debye temperature. The hydrostatic bulk modulus is a single crystal's, in the limit of zero pressure. The minimum conductivity is Cahill's estimate of what vibrations alone would carry in the same solid fully disordered, at high temperature, and isn't the crystal's.", "An elastically stable crystal can still have unstable vibrations.", "The values leave out spin–orbit coupling.", "The remaining notes are on the crystal's structure and ground state.", "The gap of a halide in r²SCAN is typically 25 to 35% too narrow, by our tests."], "caution": "Some of these results are doubtful; see the notes after them.", "values": {"bulk_modulus_GPa": 31.3, "shear_modulus_GPa": 13.9, "young_modulus_GPa": 36.2, "poisson_ratio": 0.31, "elastically_stable": true, "elastic_constants_GPa": {"C11": 39.8, "C12": 21.4, "C13": 22.5, "C22": 60.4, "C23": 31.9, "C33": 38.4, "C44": 20.0, "C55": 27.5, "C66": 13.0, "C15": -2.7, "C25": 6.0, "C35": 0.2, "C46": 8.2}, "density_g_per_cm3": 3.86, "hydrostatic_bulk_modulus_GPa": 30.3, "bulk_modulus_bounds_GPa": [30.3, 32.2], "shear_modulus_bounds_GPa": [11.4, 16.3], "universal_anisotropy_index": 2.2, "bulk_over_shear_modulus": 2.26, "young_moduli_along_x_y_z_GPa": [26.0, 32.2, 17.6], "linear_compressibilities_along_x_y_z_per_TPa": [15.2, 3.67, 14.1], "longitudinal_sound_speed_km_per_s": 3.59, "transverse_sound_speed_km_per_s": 1.9, "mean_sound_speed_km_per_s": 2.12, "debye_temperature_K": 265, "minimum_lattice_thermal_conductivity_W_per_m_K": 0.72}, "structure": {"cell": {"a": 7.436, "b": 6.179, "c": 8.927, "beta": 112.6}, "sites": [["Ac", "2e", 0.2385, 0.25, 0.1603], ["B", "2e", 0.4226, 0.25, 0.8088], ["B", "2e", 0.7403, 0.25, 0.5488], ["H", "2e", 0.9474, 0.25, 0.3734], ["F", "2a", 0, 0, 0], ["F", "2e", 0.2868, 0.25, 0.8847], ["F", "2e", 0.3326, 0.25, 0.6444], ["F", "2e", 0.5872, 0.25, 0.3964], ["F", "2e", 0.9183, 0.25, 0.5302], ["F", "2e", 0.9589, 0.25, 0.2697], ["F", "4f", 0.2723, 0.5653, 0.3647], ["F", "4f", 0.4569, 0.5652, 0.1356]], "relaxed_in": "r²SCAN", "starting_structure": "a guess, made by putting other elements into another crystal's structure, and relaxing or resizing it with learned potentials"}, "ground_state": {"method": "r²SCAN", "program": "dft", "energy_above_hull_meV_per_atom": 0, "magnetic_order": "none"}, "notes_on_the_results": {"notes": ["The crystal is so anisotropic that its polycrystal's shear modulus, and what follows from that, is only a rough guide."]}, "run_times": {"this_property": ["r²SCAN relaxation in a fixed cell for the elastic constants, 9 runs (28 atoms, 60 k-points): from 44 s (7 steps) to 2.8 min (11 steps) on 16 vCPUs, summing to 11 min."]}}